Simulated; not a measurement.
{"material": "I-42d AgAlSe₂(101) on R3m InGaZnO₄(11-20)", "family": "junctions of semiconductors and insulators", "design": {"substrate": "InGaZnO4", "film": "AgAlSe2", "fit": 1}, "method": "One abrupt interface between two stoichiometric slabs in vacuum, at 0 K, with the film strained to the substrate. Indices are on the axes of each space group's standard setting. Each crystal was relaxed beforehand in r²SCAN+rVV10 in VASP. The learned potential PET-MAD ranked its faces and endings, and with D3 chose the arrangement, and but for magnetic metals and some other magnets set the film's thinning and inner displacements and each slab's far face, which DFT holds as they are. r²SCAN+rVV10 in our DFT code (PAW, 480 eV, dipole correction) relaxed up to 6 Å on each side of the interface, and the same atoms of each slab alone, for up to three pairs of endings. The values are those of the pair with the highest work of separation less the cost of its two cuts, which is the potential's less what the bare slabs gain in DFT. Band edges are those of the unstrained bulk crystals in HSE06, plus any spin–orbit shift from r²SCAN in VASP, lined up by the atoms' potentials in each slab's middle, and followed to the interface along any field there.", "check_against_measurements": {"summary": "The valence offsets were compared with published measurements on 103 pairs, whatever face was measured, and the conduction offsets on 40, many of them derived from measured gaps. They were 0.91 and 0.93 eV off (root mean square). Half of the valence offsets were within 0.38 eV, but 19 missed by over 1 eV, and the worst by 3.9 eV. Sorted afterwards, those with a face that is said to be made neutral by a partly filled plane, or with a warning of a field, did no better than predicting no change, and those with a gap of over 6 eV were about 1.2 eV off. The work and the dipole are unchecked. About a fifth of the library was added after this comparison: most of its magnets, ordered alloys and semimetals, every crystal of over 24 atoms, and those with Pr, Nd or a noble gas.", "properties": {"valence offset": {"bar": "missed, with a mean error in a change of 0.92 eV, against a bar of 0.35 and 1.76 for predicting no change", "least_change_taken_as_resolved": "0.95 eV"}, "conduction offset": {"bar": "missed, with a mean error in a change of 0.70 eV, against a bar of 0.35 and 1.42 for predicting no change", "least_change_taken_as_resolved": "0.95 eV"}}}, "known_limit": "Our DFT code often warns that a k-mesh, which is shifted off Γ, lacks the crystal's symmetry. For 107 bulk crystals with that warning, the HSE06 gaps were within 0.1 eV of VASP's. Its effect on the slabs is untested.", "warnings": ["InGaZnO₄ is a small ordered cell, which stands for a crystal whose mixed atoms are usually disordered. Its gap and band edges may differ from a random one's by a few tenths of an eV.", "Nothing tests how far the two crystals would react in time, or whether this interface could be grown. Other faces, endings or oxygen contents can give very different values."], "caution": "Some of these results are doubtful; see the notes after them.", "substrate": {"formula": "InGaZnO4", "space_group": "R3m", "lattice_lengths_A": [3.31, 3.31, 25.721], "face": "(11-20)", "cells_in_the_ending": 1, "outer_planes_before_relaxing": "InGaZnO₄, InGaZnO₄ at 1.7 Å", "on_the_relaxed_bare_face": "each element's outermost atom lies at a depth of 0.0 Å for O, 0.3 Å for In, 0.3 Å for Ga and 0.4 Å for Zn", "hse06_gap_eV": 2.99, "r2scan_rvv10_gap_without_spin_orbit_coupling_eV": 1.71, "spin_orbit_coupling_included": true, "bare_ionisation_energy_eV": 7.15, "bare_electron_affinity_eV": 4.16}, "film": {"formula": "AgAlSe2", "space_group": "I-42d", "lattice_lengths_A": [5.976, 5.976, 10.875], "face": "(101)", "cells_in_the_ending": 1, "outer_planes_before_relaxing": "Se, Al at 0.5 Å, Se at 1.1 Å, Al at 1.8 Å", "on_the_relaxed_bare_face": "each element's outermost atom lies at a depth of 0.0 Å for Se, 1.1 Å for Al and 2.9 Å for Ag", "note": "The lattice lengths are the unstrained crystal's, and the bare levels the strained film's.", "hse06_gap_eV": 2.31, "r2scan_rvv10_gap_without_spin_orbit_coupling_eV": 1.78, "spin_orbit_coupling_included": true, "bare_ionisation_energy_eV": 6.43, "bare_electron_affinity_eV": 4.12}, "fit": "4 cells of AgAlSe₂(101) on 3 of InGaZnO₄(11-20), with [010] along [4-40-1], in 147.5 Å² and 359 atoms; the film is strained by +3.5% and −3.9% in the plane and +0.8% along its normal", "values": {"valence_offset_eV": 1.79, "conduction_offset_eV": 1.12, "work_of_separation_J_per_m2": 1.27, "shortest_distance_across_A": 1.69, "interface_dipole_eV": 1.07, "alignment": "staggered (type II), with the lower conduction edge in InGaZnO₄ and the higher valence edge in AgAlSe₂"}, "standard_errors": {}, "definitions": {"valence_offset_eV": "The film's valence edge less the substrate's.", "conduction_offset_eV": "The film's conduction edge less the substrate's.", "work_of_separation_J_per_m2": "The energy to part the interface into two relaxed slabs, with the film still strained.", "shortest_distance_across_A": "The shortest distance between an atom of the substrate and one of the film.", "interface_dipole_eV": "How far joining raises the film's levels against the substrate's, from where a common vacuum level puts them."}, "search": ["the learned potential PET-MAD, with D3's dispersion, relaxed 32 placings of 2 pairs of endings, and has a work of separation of 1.26 J/m² for this one", "InGaZnO₄ ends, before relaxing and in one cell of its face, in InGaZnO₄, InGaZnO₄ at 1.7 Å", "AgAlSe₂ ends, before relaxing and in one cell of its face, in Se, Al at 0.5 Å, Se at 1.1 Å, Al at 1.8 Å"], "other_endings": ["in the same DFT with AgAlSe₂ ending in Ag, Se at 0.7 Å, Ag at 1.3 Å, Se at 2.2 Å, which ranks 0.73 J/m² behind: valence offset +1.18 eV, conduction offset +0.51 eV, dipole +0.20 eV and work of separation 0.55 J/m², with a bare ionisation energy of 6.17 eV for AgAlSe₂ and Ag–O nearest across (its joined cell's furthest atom, of Ag, moved 1.38 Å; less sure, for a rearranged joined cell and a rearranged bare slab)"], "bonding": "shortest distance across 1.69 Å (Al–O, the film's atom first); contacts within 1.17 times their covalent radii and 0.7 Å of both atoms' shortest: Al–O 4.1 per nm² at 1.69–1.79 Å, Se–Ga 1.4 per nm² at 2.38–2.45 Å, Se–In 2.7 per nm² at 2.49–2.83 Å, Se–Zn 1.4 per nm² at 2.54–2.59 Å", "structure": {"cell_A": [[7.644, 8.574, 0.0], [-9.555, 8.574, 0.0], [0.0, 0.0, 51.2]], "symbols": "Zn In Ga O O O O Zn In Ga O O O O Zn In Ga O O O O Zn In Ga O O O O Zn In Ga O O O O Zn In Ga O O O O Zn In Ga O O O O Zn In Ga O O O O Zn In Ga O O O O Zn In Ga O O O O Zn In Ga O O O O Zn In Ga O O O O Zn In Ga O O O O Zn In Ga O O O O Zn In Ga O O O O Zn In Ga O O O O Zn In Ga O O O O Zn In Ga O O O O Zn In Ga O O O O Zn In Ga O O O O Zn In Ga O O O O Zn In Ga O O O O Zn In Ga O O O O Zn In Ga O O O O Zn In Ga O O O O Zn In Ga O O O O Zn In Ga O O O O Zn In Ga O O O O Zn In Ga O O O O Zn In Ga O O O O Zn In Ga O O O O Zn In Ga O O O O Zn In Ga O O O O Ag Se Ag Se Al Se Al Se Ag Se Ag Se Al Se Al Se Ag Se Ag Se Al Se Al Se Ag Se Ag Se Al Se Al Se Ag Se Ag Se Al Se Al Se Ag Se Ag Se Al Se Al Se Ag Se Ag Se Al Se Al Se Ag Se Ag Se Al Se Al Se Ag Se Ag Se Al Se Al Se Ag Se Ag Se Al Se Al Se Ag Se Ag Se Al Se Al Se Ag Se Ag Se Al Se Al Se Ag Se Ag Se Al Se Al Se Ag Se Ag Se Al Se Al Se Ag Se Ag Se Al Se Al Se Ag Se Ag Se Al Se Al Se", "substrate_atoms": 231, "positions_from_the_learned_potential_A": [[2.28, 8.85, 6.99], [-1.89, 12.01, 6.87], [-0.19, 14.59, 6.89], [-2.04, 14.31, 6.76], [-7.63, 7.83, 6.65], [0.07, 12.75, 6.62], [2.22, 10.71, 6.73], [-0.9, 8.57, 8.27], [0.98, 11.62, 8.29], [-4.81, 6.09, 8.37], [-6.7, 6.1, 8.43], [-4.71, 8.07, 8.25], [-2.94, 12.71, 8.6], [-0.91, 10.57, 8.29], [1.93, 8.55, 10.04], [-1.91, 11.54, 10.04], [-0.01, 14.63, 10.05], [-1.91, 14.75, 10.03], [-7.6, 8.07, 9.98], [-0.03, 12.67, 10.01], [1.89, 10.51, 10.02], [-0.96, 8.58, 11.67], [0.96, 11.61, 11.67], [-4.78, 6.06, 11.67], [-6.69, 6.07, 11.67], [-4.78, 8.02, 11.67], [-2.87, 12.68, 11.67], [-0.96, 10.55, 11.67], [1.91, 8.58, 13.33], [-1.91, 11.61, 13.33], [0.0, 14.63, 13.33], [-1.91, 14.65, 13.33], [-7.64, 8.02, 13.33], [0.0, 12.68, 13.33], [1.91, 10.55, 13.33], [-0.96, 8.58, 14.98], [0.96, 11.61, 14.98], [-4.78, 6.06, 14.98], [-6.69, 6.07, 14.98], [-4.78, 8.02, 14.98], [-2.87, 12.68, 14.98], [-0.96, 10.55, 14.98], [1.91, 8.58, 16.64], [-1.91, 11.61, 16.64], [-0.0, 14.63, 16.64], [-1.91, 14.65, 16.64], [-7.64, 8.02, 16.64], [-0.0, 12.68, 16.64], [1.91, 10.55, 16.64], [-0.96, 8.58, 18.29], [0.96, 11.61, 18.29], [-4.78, 6.06, 18.29], [-6.69, 6.07, 18.29], [-4.78, 8.02, 18.29], [-2.87, 12.68, 18.29], [-0.96, 10.55, 18.29], [1.96, 8.55, 19.9], [-1.85, 11.72, 19.96], [-0.04, 14.59, 19.89], [-1.95, 14.6, 19.97], [-7.76, 8.04, 19.87], [0.06, 12.66, 19.97], [1.98, 10.51, 19.98], [-0.99, 8.62, 21.36], [1.1, 11.31, 21.77], [-4.8, 6.08, 21.6], [-6.68, 6.27, 21.45], [-4.77, 8.08, 21.62], [-2.74, 12.69, 21.8], [-0.89, 10.52, 21.53], [1.33, 8.02, 23.24], [-1.69, 11.36, 23.3], [0.08, 14.3, 23.05], [-1.5, 15.2, 22.99], [-6.22, 6.23, 24.08], [0.02, 12.5, 23.12], [1.88, 9.85, 23.35], [-3.46, 8.85, 6.99], [1.93, 3.44, 6.87], [3.63, 6.02, 6.89], [1.78, 5.73, 6.76], [3.84, 7.83, 6.65], [-5.67, 12.75, 6.62], [-3.51, 10.71, 6.73], [-6.64, 8.57, 8.27], [-4.75, 11.62, 8.29], [-2.9, 14.66, 8.37], [4.77, 6.1, 8.43], [6.76, 8.07, 8.25], [0.88, 4.14, 8.6], [-6.64, 10.57, 8.29], [-3.8, 8.55, 10.04], [1.91, 2.96, 10.04], [3.82, 6.05, 10.05], [1.92, 6.18, 10.03], [3.87, 8.07, 9.98], [-5.77, 12.67, 10.01], [-3.84, 10.51, 10.02], [-6.69, 8.58, 11.67], [-4.78, 11.61, 11.67], [-2.87, 14.63, 11.67], [4.78, 6.07, 11.67], [6.69, 8.02, 11.67], [0.96, 4.11, 11.67], [-6.69, 10.55, 11.67], [-3.82, 8.58, 13.33], [1.91, 3.03, 13.33], [3.82, 6.06, 13.33], [1.91, 6.07, 13.33], [3.82, 8.02, 13.33], [-5.73, 12.68, 13.33], [-3.82, 10.55, 13.33], [-6.69, 8.58, 14.98], [-4.78, 11.61, 14.98], [-2.87, 14.63, 14.98], [4.78, 6.07, 14.98], [6.69, 8.02, 14.98], [0.96, 4.11, 14.98], [-6.69, 10.55, 14.98], [-3.82, 8.58, 16.64], [1.91, 3.03, 16.64], [3.82, 6.06, 16.64], [1.91, 6.07, 16.64], [3.82, 8.02, 16.64], [-5.73, 12.68, 16.64], [-3.82, 10.55, 16.64], [-6.69, 8.58, 18.29], [-4.78, 11.61, 18.29], [-2.87, 14.63, 18.29], [4.78, 6.07, 18.29], [6.69, 8.02, 18.29], [0.96, 4.11, 18.29], [-6.69, 10.55, 18.29], [-3.82, 8.63, 19.9], [1.94, 3.03, 19.91], [3.88, 6.08, 19.97], [1.99, 6.04, 19.87], [3.87, 8.06, 20.04], [-5.71, 12.69, 19.94], [-3.77, 10.6, 20.03], [-6.6, 8.6, 21.27], [-4.71, 11.77, 21.59], [-2.79, 14.69, 21.7], [4.82, 5.93, 21.64], [6.52, 8.1, 21.59], [1.04, 4.07, 21.6], [-6.57, 10.51, 21.52], [-3.84, 8.81, 23.09], [1.93, 2.88, 23.19], [3.91, 6.23, 23.28], [2.11, 6.19, 23.01], [3.94, 8.15, 23.44], [-5.75, 12.41, 23.39], [-3.76, 10.7, 23.53], [-9.19, 8.85, 6.99], [-3.8, 3.44, 6.87], [-2.1, 6.02, 6.89], [-3.95, 5.73, 6.76], [-1.9, 7.83, 6.65], [-1.84, 4.18, 6.62], [0.31, 2.14, 6.73], [4.83, 8.57, 8.27], [-0.93, 3.05, 8.29], [0.92, 6.09, 8.37], [-0.96, 6.1, 8.43], [1.03, 8.07, 8.25], [2.79, 12.71, 8.6], [4.82, 10.57, 8.29], [-1.89, 17.13, 10.04], [3.82, 11.54, 10.04], [-1.92, 6.05, 10.05], [-3.82, 6.18, 10.03], [-1.86, 8.07, 9.98], [-1.95, 4.1, 10.01], [-0.02, 1.94, 10.02], [4.78, 8.58, 11.67], [-0.96, 3.03, 11.67], [0.96, 6.06, 11.67], [-0.96, 6.07, 11.67], [0.96, 8.02, 11.67], [2.87, 12.68, 11.67], [4.78, 10.55, 11.67], [-0.0, 0.01, 13.33], [3.82, 11.61, 13.33], [-1.91, 6.06, 13.33], [-3.82, 6.07, 13.33], [-1.91, 8.02, 13.33], [-1.91, 4.11, 13.33], [0.0, 1.97, 13.33], [4.78, 8.58, 14.98], [-0.96, 3.03, 14.98], [0.96, 6.06, 14.98], [-0.96, 6.07, 14.98], [0.96, 8.02, 14.98], [2.87, 12.68, 14.98], [4.78, 10.55, 14.98], [-0.0, 0.01, 16.64], [3.82, 11.61, 16.64], [-1.91, 6.06, 16.64], [-3.82, 6.07, 16.64], [-1.91, 8.02, 16.64], [-1.91, 4.11, 16.64], [0.0, 1.97, 16.64], [4.78, 8.58, 18.29], [-0.96, 3.03, 18.29], [0.96, 6.06, 18.29], [-0.96, 6.07, 18.29], [0.96, 8.02, 18.29], [2.87, 12.68, 18.29], [4.78, 10.55, 18.29], [7.55, 8.6, 19.97], [3.82, 11.66, 19.96], [-1.94, 6.02, 19.93], [-3.85, 6.03, 19.95], [-1.99, 7.97, 19.85], [-1.9, 4.07, 19.99], [0.01, 1.99, 19.92], [4.7, 8.78, 21.68], [-0.85, 3.02, 21.62], [1.01, 5.97, 21.49], [-0.91, 5.97, 21.55], [0.81, 7.93, 21.38], [2.76, 12.66, 21.62], [4.81, 10.79, 21.85], [7.46, 8.54, 23.35], [-3.48, 3.79, 23.22], [-1.81, 6.48, 23.14], [-3.51, 5.87, 22.93], [-2.04, 8.32, 22.97], [-1.41, 4.34, 23.72], [0.17, 1.83, 23.01], [-0.4, 13.31, 43.99], [-7.91, 7.12, 44.58], [-2.41, 15.25, 43.23], [-4.58, 6.92, 42.73], [-6.98, 7.26, 42.42], [-3.74, 13.76, 41.6], [-0.29, 1.32, 40.99], [0.25, 14.35, 40.54], [-2.2, 14.67, 39.66], [6.91, 8.61, 39.01], [-6.16, 6.62, 38.36], [-2.93, 13.34, 37.5], [0.46, 0.67, 37.04], [0.78, 13.61, 36.37], [-1.5, 14.0, 35.71], [-1.95, 16.31, 35.26], [-5.37, 5.94, 34.38], [-5.82, 8.46, 33.73], [-8.38, 8.61, 33.08], [1.54, 13.18, 32.22], [-0.8, 13.37, 31.76], [-1.43, 15.59, 31.09], [5.84, 7.41, 30.43], [-5.12, 7.58, 29.98], [-7.55, 7.62, 29.02], [5.31, 6.26, 28.41], [-0.15, 12.4, 27.52], [-0.63, 14.93, 26.89], [-2.96, 15.53, 26.49], [-4.09, 6.97, 26.21], [-6.35, 7.05, 25.54], [-3.87, 14.05, 24.8], [2.47, 6.88, 43.99], [2.6, 9.26, 44.58], [0.46, 8.82, 43.23], [5.93, 9.06, 42.73], [3.53, 9.4, 42.42], [-0.87, 7.33, 41.6], [0.66, 12.04, 40.99], [3.12, 7.92, 40.54], [0.67, 8.24, 39.66], [0.22, 10.76, 39.01], [4.35, 8.76, 38.36], [-0.06, 6.91, 37.5], [1.41, 11.39, 37.04], [3.65, 7.18, 36.37], [1.37, 7.57, 35.71], [0.92, 9.88, 35.26], [5.14, 8.08, 34.38], [4.69, 10.6, 33.73], [2.13, 10.75, 33.08], [4.41, 6.75, 32.22], [2.06, 6.94, 31.76], [1.43, 9.16, 31.09], [-0.85, 9.56, 30.43], [5.39, 9.72, 29.98], [2.93, 9.89, 28.91], [-1.28, 8.3, 28.48], [2.66, 6.12, 27.58], [2.3, 8.58, 26.66], [-0.09, 8.9, 26.47], [6.08, 8.99, 25.45], [3.21, 9.4, 24.47], [-0.28, 6.99, 24.96], [-4.22, 9.02, 43.99], [-4.09, 11.4, 44.58], [-6.23, 10.96, 43.23], [-0.76, 11.2, 42.73], [-3.16, 11.54, 42.42], [-7.56, 9.48, 41.6], [3.53, 5.61, 40.99], [-3.57, 10.07, 40.54], [-6.02, 10.38, 39.66], [3.09, 4.33, 39.01], [-2.34, 10.91, 38.36], [-6.75, 9.05, 37.5], [4.28, 4.96, 37.04], [-3.04, 9.32, 36.37], [-5.32, 9.71, 35.71], [-5.77, 12.02, 35.26], [-1.55, 10.22, 34.38], [-2.0, 12.75, 33.73], [-4.55, 12.9, 33.08], [-2.28, 8.89, 32.22], [-4.62, 9.09, 31.76], [-5.26, 11.31, 31.09], [2.02, 3.12, 30.43], [-1.3, 11.86, 29.98], [-3.74, 12.33, 29.1], [1.42, 1.62, 28.68], [-3.83, 8.9, 27.99], [-4.76, 11.12, 26.94], [-7.07, 10.72, 26.67], [-1.31, 10.78, 25.84], [-4.63, 11.78, 24.64], [-7.04, 9.23, 24.83], [-1.35, 2.59, 43.99], [-1.23, 4.97, 44.58], [-3.36, 4.53, 43.23], [2.11, 4.77, 42.73], [-0.3, 5.11, 42.42], [2.95, 11.62, 41.6], [-3.16, 7.75, 40.99], [-0.7, 3.64, 40.54], [-3.15, 3.95, 39.66], [-3.6, 6.47, 39.01], [0.53, 4.48, 38.36], [3.76, 11.19, 37.5], [-2.41, 7.1, 37.04], [-0.17, 2.89, 36.37], [-2.45, 3.28, 35.71], [-2.9, 5.59, 35.26], [1.32, 3.79, 34.38], [0.87, 6.32, 33.73], [-1.69, 6.47, 33.08], [0.59, 2.46, 32.22], [-1.76, 2.66, 31.76], [-2.39, 4.88, 31.09], [-4.67, 5.27, 30.43], [1.57, 5.43, 29.98], [-0.86, 5.85, 29.15], [2.35, 12.51, 28.59], [-1.03, 1.59, 27.66], [-1.62, 4.18, 27.29], [-3.88, 4.7, 26.84], [1.72, 4.19, 25.69], [-0.58, 4.58, 25.23], [2.88, 11.74, 25.24]], "relaxed_positions_A": [[2.28, 8.85, 6.99], [-1.89, 12.01, 6.87], [-0.19, 14.59, 6.89], [-2.04, 14.31, 6.76], [-7.63, 7.83, 6.65], [0.07, 12.75, 6.62], [2.22, 10.71, 6.73], [-0.9, 8.57, 8.27], [0.98, 11.62, 8.29], [-4.81, 6.09, 8.37], [-6.7, 6.1, 8.43], [-4.71, 8.07, 8.25], [-2.94, 12.71, 8.6], [-0.91, 10.57, 8.29], [1.93, 8.55, 10.04], [-1.91, 11.54, 10.04], [-0.01, 14.63, 10.05], [-1.91, 14.75, 10.03], [-7.6, 8.07, 9.98], [-0.03, 12.67, 10.01], [1.89, 10.51, 10.02], [-0.96, 8.58, 11.67], [0.96, 11.61, 11.67], [-4.78, 6.06, 11.67], [-6.69, 6.07, 11.67], [-4.78, 8.02, 11.67], [-2.87, 12.68, 11.67], [-0.96, 10.55, 11.67], [1.91, 8.58, 13.33], [-1.91, 11.61, 13.33], [0.0, 14.63, 13.33], [-1.91, 14.65, 13.33], [-7.64, 8.02, 13.33], [0.0, 12.68, 13.33], [1.91, 10.55, 13.33], [-0.96, 8.58, 14.98], [0.96, 11.61, 14.98], [-4.78, 6.06, 14.98], [-6.69, 6.07, 14.98], [-4.78, 8.02, 14.98], [-2.87, 12.68, 14.98], [-0.96, 10.55, 14.98], [1.91, 8.58, 16.64], [-1.91, 11.61, 16.64], [0.0, 14.63, 16.64], [-1.91, 14.65, 16.64], [-7.64, 8.02, 16.64], [0.0, 12.68, 16.64], [1.91, 10.55, 16.64], [-0.96, 8.58, 18.29], [0.96, 11.61, 18.29], [-4.78, 6.06, 18.29], [-6.69, 6.07, 18.29], [-4.78, 8.02, 18.29], [-2.87, 12.68, 18.29], [-0.96, 10.55, 18.29], [1.96, 8.56, 19.91], [-1.85, 11.72, 19.96], [-0.04, 14.59, 19.89], [-1.95, 14.6, 19.96], [-7.76, 8.04, 19.86], [0.05, 12.67, 19.95], [1.98, 10.52, 19.97], [-0.99, 8.65, 21.31], [1.11, 11.32, 21.77], [-4.81, 6.08, 21.63], [-6.68, 6.26, 21.44], [-4.79, 8.07, 21.63], [-2.74, 12.68, 21.78], [-0.87, 10.53, 21.49], [1.3, 8.01, 23.23], [-1.7, 11.31, 23.28], [0.09, 14.28, 23.04], [-1.48, 15.19, 22.95], [-6.16, 6.21, 24.03], [-0.0, 12.48, 23.12], [1.86, 9.83, 23.31], [-3.46, 8.85, 6.99], [1.93, 3.44, 6.87], [3.63, 6.02, 6.89], [1.78, 5.73, 6.76], [3.84, 7.83, 6.65], [-5.67, 12.75, 6.62], [-3.51, 10.71, 6.73], [-6.64, 8.57, 8.27], [-4.75, 11.62, 8.29], [-2.9, 14.66, 8.37], [4.77, 6.1, 8.43], [6.76, 8.07, 8.25], [0.88, 4.14, 8.6], [-6.64, 10.57, 8.29], [-3.8, 8.55, 10.04], [1.91, 2.96, 10.04], [3.82, 6.05, 10.05], [1.92, 6.18, 10.03], [3.87, 8.07, 9.98], [-5.77, 12.67, 10.01], [-3.84, 10.51, 10.02], [-6.69, 8.58, 11.67], [-4.78, 11.61, 11.67], [-2.87, 14.63, 11.67], [4.78, 6.07, 11.67], [6.69, 8.02, 11.67], [0.96, 4.11, 11.67], [-6.69, 10.55, 11.67], [-3.82, 8.58, 13.33], [1.91, 3.03, 13.33], [3.82, 6.06, 13.33], [1.91, 6.07, 13.33], [3.82, 8.02, 13.33], [-5.73, 12.68, 13.33], [-3.82, 10.55, 13.33], [-6.69, 8.58, 14.98], [-4.78, 11.61, 14.98], [-2.87, 14.63, 14.98], [4.78, 6.07, 14.98], [6.69, 8.02, 14.98], [0.96, 4.11, 14.98], [-6.69, 10.55, 14.98], [-3.82, 8.58, 16.64], [1.91, 3.03, 16.64], [3.82, 6.06, 16.64], [1.91, 6.07, 16.64], [3.82, 8.02, 16.64], [-5.73, 12.68, 16.64], [-3.82, 10.55, 16.64], [-6.69, 8.58, 18.29], [-4.78, 11.61, 18.29], [-2.87, 14.63, 18.29], [4.78, 6.07, 18.29], [6.69, 8.02, 18.29], [0.96, 4.11, 18.29], [-6.69, 10.55, 18.29], [-3.83, 8.64, 19.93], [1.93, 3.02, 19.92], [3.87, 6.08, 19.97], [1.98, 6.04, 19.87], [3.86, 8.05, 20.02], [-5.71, 12.69, 19.93], [-3.77, 10.6, 20.01], [-6.62, 8.59, 21.3], [-4.71, 11.78, 21.59], [-2.8, 14.68, 21.69], [4.81, 5.94, 21.64], [6.5, 8.07, 21.58], [1.03, 4.06, 21.6], [-6.55, 10.51, 21.51], [-3.96, 8.85, 23.16], [1.94, 2.87, 23.19], [3.93, 6.25, 23.29], [2.12, 6.21, 22.99], [3.95, 8.17, 23.44], [-5.76, 12.43, 23.38], [-3.77, 10.74, 23.52], [-9.19, 8.85, 6.99], [-3.8, 3.44, 6.87], [-2.1, 6.02, 6.89], [-3.95, 5.73, 6.76], [-1.9, 7.83, 6.65], [-1.84, 4.18, 6.62], [0.31, 2.14, 6.73], [4.83, 8.57, 8.27], [-0.93, 3.05, 8.29], [0.92, 6.09, 8.37], [-0.96, 6.1, 8.43], [1.03, 8.07, 8.25], [2.79, 12.71, 8.6], [4.82, 10.57, 8.29], [-1.89, 17.13, 10.04], [3.82, 11.54, 10.04], [-1.92, 6.05, 10.05], [-3.82, 6.18, 10.03], [-1.86, 8.07, 9.98], [-1.95, 4.1, 10.01], [-0.02, 1.94, 10.02], [4.78, 8.58, 11.67], [-0.96, 3.03, 11.67], [0.96, 6.06, 11.67], [-0.96, 6.07, 11.67], [0.96, 8.02, 11.67], [2.87, 12.68, 11.67], [4.78, 10.55, 11.67], [0.0, 0.01, 13.33], [3.82, 11.61, 13.33], [-1.91, 6.06, 13.33], [-3.82, 6.07, 13.33], [-1.91, 8.02, 13.33], [-1.91, 4.11, 13.33], [0.0, 1.97, 13.33], [4.78, 8.58, 14.98], [-0.96, 3.03, 14.98], [0.96, 6.06, 14.98], [-0.96, 6.07, 14.98], [0.96, 8.02, 14.98], [2.87, 12.68, 14.98], [4.78, 10.55, 14.98], [0.0, 0.01, 16.64], [3.82, 11.61, 16.64], [-1.91, 6.06, 16.64], [-3.82, 6.07, 16.64], [-1.91, 8.02, 16.64], [-1.91, 4.11, 16.64], [0.0, 1.97, 16.64], [4.78, 8.58, 18.29], [-0.96, 3.03, 18.29], [0.96, 6.06, 18.29], [-0.96, 6.07, 18.29], [0.96, 8.02, 18.29], [2.87, 12.68, 18.29], [4.78, 10.55, 18.29], [7.55, 8.61, 19.99], [3.82, 11.66, 19.97], [-1.94, 6.01, 19.94], [-3.86, 6.03, 19.95], [-2.01, 7.96, 19.83], [-1.9, 4.08, 19.99], [0.0, 1.99, 19.91], [4.7, 8.78, 21.68], [-0.85, 2.99, 21.66], [1.0, 5.96, 21.49], [-0.94, 6.0, 21.58], [0.8, 7.93, 21.36], [2.77, 12.67, 21.63], [4.79, 10.78, 21.81], [7.47, 8.5, 23.33], [-3.46, 3.78, 23.22], [-1.85, 6.66, 23.1], [-3.47, 5.87, 22.92], [-2.12, 8.46, 22.92], [-1.38, 4.06, 23.67], [0.28, 1.72, 22.89], [-0.39, 13.27, 43.99], [-7.91, 7.08, 44.58], [-2.4, 15.22, 43.23], [-4.58, 6.88, 42.73], [-6.98, 7.22, 42.42], [-3.73, 13.73, 41.6], [-0.29, 1.29, 40.99], [0.26, 14.32, 40.54], [-2.19, 14.63, 39.66], [6.91, 8.58, 39.01], [-6.16, 6.59, 38.36], [-2.93, 13.3, 37.5], [0.46, 0.63, 37.04], [0.79, 13.57, 36.37], [-1.49, 13.96, 35.71], [-1.94, 16.27, 35.26], [-5.36, 5.9, 34.38], [-5.81, 8.43, 33.73], [-8.37, 8.57, 33.08], [1.55, 13.15, 32.22], [-0.8, 13.34, 31.76], [-1.43, 15.56, 31.09], [5.85, 7.38, 30.43], [-5.11, 7.54, 29.97], [-7.55, 7.56, 29.01], [5.33, 6.26, 28.38], [-0.15, 12.36, 27.54], [-0.59, 14.89, 26.85], [-2.91, 15.54, 26.47], [-4.07, 6.93, 26.22], [-6.31, 7.0, 25.51], [-3.82, 14.07, 24.76], [2.48, 6.84, 43.99], [2.6, 9.22, 44.58], [0.46, 8.78, 43.23], [5.93, 9.03, 42.73], [3.53, 9.37, 42.42], [-0.86, 7.3, 41.6], [0.67, 12.01, 40.99], [3.13, 7.89, 40.54], [0.67, 8.2, 39.66], [0.22, 10.72, 39.01], [4.35, 8.73, 38.36], [-0.06, 6.87, 37.5], [1.42, 11.35, 37.04], [3.65, 7.14, 36.37], [1.37, 7.53, 35.71], [0.93, 9.84, 35.26], [5.15, 8.05, 34.38], [4.7, 10.57, 33.73], [2.14, 10.72, 33.08], [4.41, 6.72, 32.22], [2.07, 6.91, 31.76], [1.44, 9.13, 31.09], [-0.84, 9.52, 30.43], [5.4, 9.69, 29.97], [2.91, 9.83, 28.92], [-1.32, 8.28, 28.47], [2.69, 6.13, 27.63], [2.28, 8.54, 26.63], [-0.11, 8.84, 26.46], [6.16, 9.01, 25.45], [3.17, 9.4, 24.45], [-0.33, 6.91, 24.91], [-4.21, 8.98, 43.99], [-4.09, 11.37, 44.58], [-6.22, 10.93, 43.23], [-0.75, 11.17, 42.73], [-3.16, 11.51, 42.42], [-7.55, 9.44, 41.6], [3.53, 5.58, 40.99], [-3.56, 10.03, 40.54], [-6.01, 10.34, 39.66], [3.09, 4.29, 39.01], [-2.33, 10.87, 38.36], [-6.75, 9.01, 37.5], [4.29, 4.92, 37.04], [-3.04, 9.28, 36.37], [-5.31, 9.68, 35.71], [-5.76, 11.98, 35.26], [-1.54, 10.19, 34.38], [-1.99, 12.71, 33.73], [-4.55, 12.86, 33.08], [-2.28, 8.86, 32.22], [-4.62, 9.05, 31.76], [-5.25, 11.27, 31.09], [2.02, 3.09, 30.43], [-1.29, 11.83, 29.97], [-3.73, 12.36, 29.17], [1.45, 1.59, 28.67], [-3.9, 8.91, 27.98], [-4.73, 11.18, 26.95], [-7.02, 10.71, 26.67], [-1.27, 10.75, 25.81], [-4.64, 11.82, 24.64], [-6.87, 9.23, 24.79], [-1.35, 2.55, 43.99], [-1.22, 4.94, 44.58], [-3.36, 4.5, 43.23], [2.11, 4.74, 42.73], [-0.29, 5.08, 42.42], [2.96, 11.59, 41.6], [-3.16, 7.72, 40.99], [-0.7, 3.6, 40.54], [-3.15, 3.91, 39.66], [-3.6, 6.44, 39.01], [0.53, 4.44, 38.36], [3.76, 11.16, 37.5], [-2.4, 7.07, 37.04], [-0.17, 2.85, 36.37], [-2.45, 3.25, 35.71], [-2.9, 5.55, 35.26], [1.32, 3.76, 34.38], [0.87, 6.28, 33.73], [-1.68, 6.43, 33.08], [0.59, 2.43, 32.22], [-1.75, 2.62, 31.76], [-2.39, 4.84, 31.09], [-4.66, 5.23, 30.43], [1.58, 5.4, 29.97], [-0.87, 5.84, 29.16], [2.36, 12.46, 28.59], [-1.02, 1.6, 27.68], [-1.61, 4.16, 27.28], [-3.87, 4.65, 26.85], [1.71, 4.16, 25.67], [-0.61, 4.45, 25.17], [2.85, 11.73, 25.23]], "largest_force_eV_per_A": 0.047}, "notes_on_the_results": {"warnings": ["The joined cell has rearranged, moving an atom of O in InGaZnO₄ by 2.5 Å and an atom of Al in AgAlSe₂ by 1.7 Å, and another search could end elsewhere.", "The crystals have begun to react or mix, and the values include that. These atoms have lost at least half of their shortest bonds to their own crystal, and are bonded to the other: 1 O of InGaZnO₄ (from Zn to Al)."]}, "run_times": ["structure search with the learned potential PET-MAD and D3 (359 atoms): 2,012 s on 16 vCPUs (AMD EPYC).", "r²SCAN+rVV10 potentials and edges of a bulk crystal in our DFT code, 2 runs (7 to 8 atoms): 6 to 7 s each on 16 vCPUs (AMD EPYC).", "HSE06 band edges of a bulk crystal in our DFT code, 2 runs (7 to 8 atoms): 9 to 10 s each on 16 vCPUs (AMD EPYC).", "r²SCAN+rVV10 relaxation of a slab in our DFT code, 2 runs (359 atoms): 1,422 to 2,591 s each on 60 vCPUs (Intel Xeon).", "r²SCAN+rVV10 single point of a slab in our DFT code, 2 runs (359 atoms): 399 to 902 s each on 60 vCPUs (Intel Xeon).", "r²SCAN+rVV10 relaxation of a slab in our DFT code, 3 runs (128 to 231 atoms): 138 to 970 s each on 16 vCPUs (Intel Xeon).", "r²SCAN+rVV10 single point of a slab in our DFT code, 3 runs (128 to 231 atoms): 153 to 422 s each on 16 vCPUs (Intel Xeon)."]}